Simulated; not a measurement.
{"material": "amorphous Si₉₄Ti₆ oxynitride with 30% N", "family": "silicate, aluminate and oxynitride glasses", "design": {"Al": 0, "Mg": 0, "Sr": 0, "La": 0, "Y": 0, "Sc": 0, "Ta": 0, "Ti": 6, "nitrogen": 30}, "nominal_atomic_percent": {"Si": 34.32, "Ti": 2.19, "O": 44.44, "N": 19.05}, "method": "One small cell of this glass, which a learned potential quenched from the melt. r²SCAN in the DFT code relaxed the atoms without spin, in a cell whose volume the potential had set, and HSE06 was run on the result. A gap lies between a cell's highest filled and lowest empty levels at Γ, so tail and defect states count. The formation energy is from the elements' crystals and O₂ and N₂ molecules, with no correction. The quench is many orders of magnitude faster than any real melt's, and the glass has no hydrogen or pores, so a deposited film may be denser or lighter. This composition may crystallise, unmix or lose nitrogen when it is really melted.", "check_against_measurements": "None of these values has been checked against measurements.", "atoms_in_the_cell": {"N": 16, "O": 36, "Si": 28, "Ti": 2}, "shows_crystalline_order": false, "formation_energy_ev_per_atom": -2.256, "r2scan_gap_ev": 1.98, "hse06_gap_ev": 3.135, "relaxation": {"converged": true, "steps": 5, "energy_change_ev": -0.138, "largest_force_left_ev_per_angstrom": 0.055}, "structure_from_the_learned_potential": {"cubic_cell_side_angstrom": 10.264, "positions_angstrom": {"N": [[5.074, 0.647, 4.117], [10.077, 9.009, 1.256], [1.518, 1.368, 6.66], [4.59, 1.041, 6.514], [0.998, 7.689, 3.398], [1.913, 6.782, 0.977], [3.513, 6.872, 3.525], [4.694, 6.122, 1.077], [7.534, 4.596, 7.423], [6.192, 7.62, 2.712], [1.324, 2.53, 1.312], [6.136, 8.299, 0.083], [9.613, 1.427, 2.165], [2.129, 0.32, 3.028], [6.583, 2.989, 5.374], [5.829, 5.427, 3.653]], "O": [[3.61, 7.563, 9.342], [0.236, 0.266, 8.878], [1.971, 6.377, 5.834], [4.255, 3.323, 4.745], [4.727, 9.801, 1.826], [5.174, 8.017, 5.281], [3.605, 1.68, 8.789], [3.834, 2.048, 2.069], [1.601, 3.908, 6.397], [8.265, 7.176, 6.884], [4.796, 3.891, 7.957], [0.85, 7.857, 9.107], [5.339, 5.436, 6.111], [6.058, 2.776, 9.808], [10.102, 5.497, 7.189], [7.515, 9.584, 5.934], [2.156, 8.876, 5.124], [7.558, 9.815, 2.068], [2.501, 9.748, 7.749], [9.886, 9.843, 3.818], [8.801, 2.161, 9.98], [6.851, 0.436, 9.753], [10.086, 9.243, 6.704], [9.388, 2.849, 6.097], [2.078, 5.677, 8.448], [9.56, 4.155, 0.879], [3.59, 3.674, 0.039], [7.548, 1.917, 7.707], [7.257, 5.34, 1.17], [8.779, 6.103, 9.381], [2.822, 4.555, 2.324], [8.216, 9.011, 8.533], [0.93, 2.506, 4.205], [5.781, 6.223, 8.712], [9.484, 6.54, 1.641], [5.692, 9.172, 7.771]], "Si": [[8.768, 5.516, 0.649], [3.95, 0.602, 2.833], [7.827, 3.075, 6.579], [8.525, 8.773, 6.863], [6.159, 8.983, 1.713], [5.098, 1.962, 5.174], [8.656, 5.838, 7.754], [4.521, 2.948, 9.225], [2.221, 7.307, 4.55], [0.989, 1.659, 2.804], [0.753, 2.65, 5.827], [7.347, 1.895, 9.318], [2.137, 6.924, 9.514], [9.148, 10.067, 2.327], [5.169, 7.075, 3.988], [9.867, 2.574, 0.906], [5.855, 5.065, 7.603], [0.527, 7.473, 1.803], [3.153, 0.966, 7.378], [1.213, 9.37, 3.861], [5.55, 4.338, 4.899], [6.605, 9.287, 9.061], [3.207, 6.098, 1.97], [1.417, 5.384, 6.984], [5.029, 7.036, 9.92], [6.11, 5.998, 2.067], [2.888, 3.206, 1.414], [0.953, 10.216, 7.419]], "Ti": [[9.915, 9.038, 9.652], [5.633, 9.674, 5.931]]}}, "structure_relaxed_by_dft": {"cubic_cell_side_angstrom": 10.264, "positions_angstrom": {"N": [[5.063, 0.596, 4.154], [10.068, 9.014, 1.244], [1.528, 1.375, 6.7], [4.604, 1.04, 6.549], [0.98, 7.687, 3.373], [1.908, 6.758, 0.96], [3.511, 6.899, 3.5], [4.696, 6.123, 1.051], [7.522, 4.597, 7.399], [6.194, 7.62, 2.709], [1.336, 2.556, 1.344], [6.129, 8.301, 0.079], [9.626, 1.432, 2.169], [2.133, 0.318, 3.033], [6.558, 2.976, 5.397], [5.812, 5.42, 3.642]], "O": [[3.601, 7.561, 9.322], [0.306, 0.273, 8.952], [1.951, 6.389, 5.818], [4.252, 3.295, 4.724], [4.723, 9.806, 1.817], [5.151, 8.02, 5.27], [3.589, 1.696, 8.833], [3.851, 2.07, 2.122], [1.634, 3.909, 6.377], [8.286, 7.189, 6.876], [4.777, 3.897, 7.974], [0.84, 7.866, 9.11], [5.317, 5.416, 6.093], [6.073, 2.78, 9.812], [10.09, 5.476, 7.159], [7.521, 9.588, 5.917], [2.154, 8.873, 5.09], [7.557, 9.81, 2.068], [2.519, 9.75, 7.784], [9.89, 9.847, 3.821], [8.811, 2.137, 9.99], [6.836, 0.442, 9.766], [10.083, 9.274, 6.768], [9.4, 2.855, 6.119], [2.06, 5.69, 8.429], [9.571, 4.153, 0.859], [3.62, 3.688, 0.077], [7.557, 1.92, 7.715], [7.249, 5.329, 1.151], [8.766, 6.075, 9.355], [2.848, 4.57, 2.339], [8.204, 9.027, 8.54], [0.932, 2.484, 4.219], [5.779, 6.237, 8.68], [9.464, 6.551, 1.603], [5.687, 9.177, 7.76]], "Si": [[8.761, 5.503, 0.624], [3.96, 0.597, 2.844], [7.828, 3.067, 6.571], [8.523, 8.788, 6.878], [6.148, 8.99, 1.712], [5.079, 1.943, 5.193], [8.652, 5.833, 7.727], [4.534, 2.947, 9.251], [2.209, 7.305, 4.525], [1.005, 1.658, 2.806], [0.761, 2.648, 5.838], [7.354, 1.901, 9.322], [2.129, 6.926, 9.507], [9.144, 10.078, 2.339], [5.171, 7.063, 3.977], [9.884, 2.57, 0.909], [5.838, 5.052, 7.584], [0.522, 7.459, 1.779], [3.182, 0.97, 7.419], [1.211, 9.357, 3.826], [5.536, 4.316, 4.885], [6.59, 9.297, 9.055], [3.215, 6.107, 1.956], [1.412, 5.384, 6.96], [5.024, 7.036, 9.897], [6.114, 6.0, 2.059], [2.905, 3.216, 1.443], [0.977, 10.228, 7.462]], "Ti": [[9.897, 9.055, 9.655], [5.627, 9.65, 5.903]]}}, "run_times": ["a learned potential's quench at 7 K/ps in LAMMPS, 4 melts to a run, 4 runs (397 to 400 atoms): 4,153 to 4,520 s each on 4 vCPUs (AMD EPYC).", "a learned potential's quench of 6 small cells in LAMMPS (82 atoms): 222 s on 4 vCPUs (AMD EPYC).", "r²SCAN relaxation, 6 runs (77 to 82 atoms): 24 to 50 s each on 16 vCPUs (AMD EPYC).", "r²SCAN single point, 6 runs (77 to 82 atoms): 6 to 12 s each on 16 vCPUs (AMD EPYC).", "HSE06 single point, 6 runs (77 to 82 atoms): 17 to 22 s each on 16 vCPUs (AMD EPYC)."]}